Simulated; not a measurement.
{"formula": "BaSr2Si3O9", "space_group": "P-1", "property": "effective masses", "method": {"name": "r²SCAN without spin–orbit coupling or phonons, as the bare bands' conductivity masses, averaged over each edge's carriers at 300 K", "program": "The DFT code and BoltzTraP2 26.3.1", "known_error": "We have no test on bands as narrow as its holes', whose masses depend strongly on the functional, and whose real carriers often hop as small polarons, while in our tests the electrons' masses of 12 semiconductors were 8% off HSE06's."}, "notes": ["A carrier's mass is the harmonic mean over directions.", "The distance to the next band is the least at one k-point, among the states within 0.1 eV of the edge.", "Values are capped at 50 mₑ. A heavier mass is only rough, and the interpolation's noise can make it far too light.", "The remaining notes are on the crystal's structure and ground state.", "The gap in r²SCAN is typically 20 to 30% too narrow, by our tests."], "structure": {"cell": {"a": 6.93, "b": 6.949, "c": 9.882, "alpha": 82.87, "beta": 69.8, "gamma": 77.03}, "sites": [["Ba", "2i", 0.1932, 0.0617, 0.1529], ["Sr", "2i", 0.2548, 0.736, 0.5019], ["Sr", "2i", 0.4307, 0.571, 0.831], ["Si", "2i", 0.013, 0.5597, 0.2025], ["Si", "2i", 0.2233, 0.2293, 0.5238], ["Si", "2i", 0.3415, 0.1058, 0.7853], ["O", "2i", 0.0029, 0.3526, 0.6421], ["O", "2i", 0.109, 0.2431, 0.8734], ["O", "2i", 0.1147, 0.6173, 0.761], ["O", "2i", 0.1532, 0.1209, 0.4207], ["O", "2i", 0.2496, 0.4932, 0.1012], ["O", "2i", 0.3081, 0.0535, 0.6361], ["O", "2i", 0.3824, 0.9149, 0.8875], ["O", "2i", 0.3903, 0.3684, 0.4488], ["O", "2i", 0.4764, 0.7708, 0.2482]], "relaxed_in": "r²SCAN", "starting_structure": "a guess, made by putting other elements into another crystal's structure, and relaxing or resizing it with learned potentials"}, "values": {"electron_mass_mₑ": 0.46, "electron_masses_by_direction_mₑ": {"at 18° from [110]": 0.43, "at 2° from [1−11]": 0.47, "at 9° from [1−1−1]": 0.48}, "electron_density_of_states_mass_mₑ": 0.45, "effective_density_of_conduction_states_at_300_K_per_cm3": 7.6e+18, "conduction_bottom_at": "Γ", "distance_to_the_next_conduction_band_eV": 1.04, "hole_mass_mₑ": 3.4, "hole_masses_by_direction_mₑ": {"along [110]": 1.2, "at 5° from [1−10]": 29, "at 5° from the normal to the ab plane": "over 50"}, "hole_density_of_states_mass_mₑ": 7.6, "effective_density_of_valence_states_at_300_K_per_cm3": 5.2e+20, "valence_top_at": "Γ", "distance_to_the_next_valence_band_eV": 0.25}, "ground_state": {"method": "r²SCAN", "program": "dft", "energy_above_hull_meV_per_atom": 2, "magnetic_order": "none"}, "notes_on_the_results": {"notes": ["Holes, whose edge lies at Γ: 1.19 mₑ along [110], 29.1 at 5° from [1−10] and 93 at 5° from the normal to the ab plane, with a harmonic mean of 3.38. Their density-of-states mass, with all bands and valleys, is 7.57 mₑ. At the edge's own wavevector, the next band lies 0.38 eV lower. Among the states within 0.1 eV of the edge, that vertical distance falls to about 0.25 eV."]}, "run_times": {"this_property": ["r²SCAN single point with band energies, 6 runs (30 atoms, 24 k-points): from 8 s (bands at 1 k-point) to 32 s (bands at 320 k-points) on 16 vCPUs (AMD EPYC), summing to 2.6 min.", "BoltzTraP2, band interpolation and Boltzmann transport (30 atoms, 5 bands, 610 irreducible k-points): 10 s on 4 vCPUs (AMD EPYC).", "Together these used 42 vCPU-minutes."]}}